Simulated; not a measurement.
{"material": "Fm-3m LaS(100) on F-43m SiC(110)", "family": "metals on semiconductors and insulators", "design": {"substrate": "SiC", "film": "LaS", "fit": 1}, "method": "One abrupt interface between two stoichiometric slabs in vacuum, at 0 K, with the film strained to the substrate. Indices are on the axes of each space group's standard setting. Each crystal was relaxed beforehand in r²SCAN+rVV10 in VASP. The learned potential PET-MAD ranked its faces and endings, and with D3 chose the arrangement, and but for magnetic metals and some other magnets set the film's thinning and inner displacements and each slab's far face, which DFT holds as they are. r²SCAN+rVV10 in our DFT code (PAW, 480 eV, dipole correction) relaxed up to 6 Å on each side of the interface, and the same atoms of each slab alone, for up to three pairs of endings. The values are those of the pair with the highest work of separation less the cost of its two cuts, which is the potential's less what the bare slabs gain in DFT. Band edges are those of the unstrained bulk crystals in HSE06, plus any spin–orbit shift from r²SCAN in VASP, lined up by the atoms' potentials in each slab's middle, and followed to the interface along any field there.", "check_against_measurements": {"summary": "The barriers were compared with published measurements on 249 pairs, whatever face was measured and with a pair's two barriers related by its measured gap, and were 0.45 eV off for electrons and 0.53 for holes (root mean square), with the largest misses on wide gaps. Their differences between two substrates under one metal beat predicting none, though for electrons only narrowly without the gaps of over 5 eV, but those between two metals on one substrate didn't: they were 0.44 eV off against 0.38, though 70% of those measured at 0.2 eV or more had the right sign. The works were compared with those of 62 pairs, mostly from liquid drops on ceramics or glass and then raised by 28% (the median by which the solid metals' calculated surface energies exceed their liquids' measured surface tensions), and were 0.76 J/m² too high on average, most of all on nitrides, SiC and diamond, and their differences were worse than predicting none (1.04 against 0.54 J/m²). The dipole is unchecked. Where two metals' barriers were calculated to differ by 0.65 eV or more, the measured difference was typically a third of that, so a ranking of metals is the calculation's, and may not hold in real contacts. The 25 electron barriers that were calculated at 0.6 eV or less, with 1.5 eV or more for holes, were 0.5 eV too low on average. About a fifth of the library was added after this comparison: most of its magnets, ordered alloys and semimetals, every crystal of over 24 atoms, and those with Pr, Nd or a noble gas. Eleven electron barriers with those metals, seven of them Cr's, were then 0.77 eV off, or 0.43 without Cr on BN, which was 2.2 eV too low. Three more were stopped unfinished.", "properties": {"electron barrier": {"bar": "missed, with an error in a change of substrate of 0.63 eV, against a bar of 0.40 and 1.31 for predicting no change", "least_change_taken_as_resolved": "0.65 eV"}, "hole barrier": {"bar": "missed, with an error in a change of substrate of 0.80 eV, against a bar of 0.40 and 1.71 for predicting no change", "least_change_taken_as_resolved": "0.8 eV"}}, "failed": {"a barrier's change between two metals on one substrate": "an error of 0.44 eV, against a bar of 0.40 and 0.38 for predicting no change", "work of separation": "an error in a change of 1.04 J/m², against a bar of 0.45 and 0.54 for predicting no change"}}, "warnings": ["Nothing tests how far the two crystals would react in time, or whether this interface could be grown. Other faces, endings or oxygen contents can give very different values."], "caution": "Some of these results are doubtful; see the notes after them.", "substrate": {"formula": "SiC", "space_group": "F-43m", "lattice_lengths_A": [4.35, 4.35, 4.35], "face": "(110)", "cells_in_the_ending": 1, "outer_planes_before_relaxing": "SiC, SiC at 1.5 Å", "on_the_relaxed_bare_face": "each element's outermost atom lies at a depth of 0.0 Å for C and 0.2 Å for Si", "hse06_gap_eV": 2.22, "r2scan_rvv10_gap_without_spin_orbit_coupling_eV": 1.68, "spin_orbit_coupling_included": false, "bare_ionisation_energy_eV": 6.72, "bare_electron_affinity_eV": 4.49}, "film": {"formula": "LaS", "space_group": "Fm-3m", "lattice_lengths_A": [5.866, 5.866, 5.866], "face": "(100)", "cells_in_the_ending": 1, "outer_planes_before_relaxing": "LaS, LaS at 2.9 Å", "on_the_relaxed_bare_face": "each element's outermost atom lies at a depth of 0.0 Å for S and 0.2 Å for La", "note": "The lattice lengths are the unstrained crystal's, and the bare levels the strained film's.", "bare_work_function_eV": 2.0}, "fit": "3 cells of LaS(100) on 4 of SiC(110), with [001] along [1-10], in 53.5 Å² and 120 atoms; the film is strained by +4.9% and −1.1% in the plane and −0.5% along its normal", "values": {"electron_barrier_eV": 0.67, "hole_barrier_eV": 1.56, "work_of_separation_J_per_m2": 1.79, "shortest_distance_across_A": 2.47, "interface_dipole_eV": -3.16}, "standard_errors": {}, "definitions": {"electron_barrier_eV": "The substrate's conduction edge less the Fermi level.", "hole_barrier_eV": "The Fermi level less the substrate's valence edge.", "work_of_separation_J_per_m2": "The energy to part the interface into two relaxed slabs, with the film still strained.", "shortest_distance_across_A": "The shortest distance between an atom of the substrate and one of the film.", "interface_dipole_eV": "How far joining raises the film's levels against the substrate's, from where a common vacuum level puts them."}, "search": ["the learned potential PET-MAD, with D3's dispersion, relaxed 32 placings, and has a work of separation of 1.67 J/m² for this one", "SiC ends, before relaxing and in one cell of its face, in SiC, SiC at 1.5 Å", "LaS ends, before relaxing and in one cell of its face, in LaS, LaS at 2.9 Å"], "other_endings": [], "bonding": "shortest distance across 2.47 Å (La–C, the film's atom first); contacts within 1.17 times their covalent radii and 0.7 Å of both atoms' shortest: La–C 7.5 per nm² at 2.47–3.12 Å, La–Si 7.5 per nm² at 3.02–3.26 Å", "structure": {"cell_A": [[-6.152, 0.0, 0.0], [-3.076, -8.701, 0.0], [0.0, 0.0, 43.2]], "symbols": "Si C Si C Si C Si C Si C Si C Si C Si C Si C Si C Si C Si C Si C Si C Si C Si C Si C Si C Si C Si C Si C Si C Si C Si C Si C Si C Si C Si C Si C Si C Si C Si C Si C Si C Si C Si C Si C Si C Si C Si C Si C Si C Si C Si C Si C Si C Si C Si C La S La S La S La S La S La S La S La S La S La S La S La S", "substrate_atoms": 96, "positions_from_the_learned_potential_A": [[-4.62, -2.4, 7.47], [-6.15, -3.22, 7.23], [-6.15, -4.35, 8.7], [-4.62, -1.06, 8.74], [-4.62, -2.18, 10.31], [-6.15, -3.27, 10.28], [-6.15, -4.35, 11.82], [-4.62, -1.08, 11.83], [-4.61, -2.18, 13.36], [-6.15, -3.26, 13.36], [-6.15, -4.35, 14.9], [-4.61, -1.09, 14.9], [-4.61, -2.18, 16.44], [-6.15, -3.26, 16.44], [-6.15, -4.35, 17.98], [-4.61, -1.09, 17.98], [-4.61, -2.18, 19.51], [-6.15, -3.26, 19.51], [-6.15, -4.36, 21.05], [-4.62, -1.09, 21.04], [-4.62, -2.19, 22.58], [-6.15, -3.27, 22.58], [-6.11, -4.42, 24.1], [-4.61, -1.09, 24.07], [-1.54, -2.4, 7.47], [-3.08, -3.22, 7.23], [-3.08, -4.35, 8.7], [-1.54, -1.06, 8.74], [-1.54, -2.18, 10.31], [-3.08, -3.27, 10.28], [-3.08, -4.35, 11.82], [-1.54, -1.08, 11.83], [-1.54, -2.18, 13.36], [-3.08, -3.26, 13.36], [-3.08, -4.35, 14.9], [-1.54, -1.09, 14.9], [-1.54, -2.18, 16.44], [-3.08, -3.26, 16.44], [-3.08, -4.35, 17.98], [-1.54, -1.09, 17.98], [-1.54, -2.18, 19.52], [-3.08, -3.26, 19.51], [-3.08, -4.35, 21.05], [-1.54, -1.09, 21.06], [-1.54, -2.19, 22.64], [-3.08, -3.26, 22.58], [-3.12, -4.43, 24.08], [-1.53, -1.0, 24.06], [-4.62, -6.75, 7.47], [-6.15, -7.57, 7.23], [-6.15, -8.7, 8.7], [-4.62, -5.41, 8.74], [-4.62, -6.53, 10.31], [-6.15, -7.62, 10.28], [-6.15, -8.7, 11.82], [-4.62, -5.43, 11.83], [-4.61, -6.53, 13.36], [-6.15, -7.61, 13.36], [-3.08, 0.0, 14.9], [-4.61, -5.44, 14.9], [-4.61, -6.53, 16.44], [-6.15, -7.61, 16.44], [-3.08, 0.0, 17.98], [-4.61, -5.44, 17.98], [-4.61, -6.52, 19.52], [-6.15, -7.61, 19.51], [-3.08, -0.0, 21.04], [-4.61, -5.44, 21.05], [-4.62, -6.52, 22.61], [-6.17, -7.58, 22.56], [-3.08, -0.09, 23.98], [-4.62, -5.51, 24.15], [-7.69, -6.75, 7.47], [-3.08, -7.57, 7.23], [-3.08, -8.7, 8.7], [-7.69, -5.41, 8.74], [-7.69, -6.53, 10.31], [-3.08, -7.62, 10.28], [-3.08, -8.7, 11.82], [-7.69, -5.43, 11.83], [-7.69, -6.53, 13.36], [-3.08, -7.61, 13.36], [-6.15, 0.0, 14.9], [-7.69, -5.44, 14.9], [-7.69, -6.53, 16.44], [-3.08, -7.61, 16.44], [-6.15, 0.0, 17.98], [-7.69, -5.44, 17.98], [-7.69, -6.52, 19.52], [-3.08, -7.61, 19.5], [-6.15, -0.0, 21.04], [-7.69, -5.43, 21.06], [-7.69, -6.48, 22.64], [-3.06, -7.58, 22.56], [-6.14, -0.09, 23.96], [-7.69, -5.4, 24.17], [-1.62, -1.96, 35.72], [-4.7, -1.96, 35.97], [-4.69, -1.96, 32.95], [-1.62, -1.96, 32.94], [-1.62, -1.95, 30.02], [-4.7, -1.96, 29.95], [-4.71, -2.04, 26.35], [-1.62, -1.93, 27.22], [-4.7, -4.86, 35.72], [-7.77, -4.86, 35.97], [-7.77, -4.86, 32.95], [-4.69, -4.86, 32.94], [-4.69, -4.86, 30.07], [-7.77, -4.86, 29.95], [-7.75, -4.83, 26.66], [-4.69, -4.86, 27.32], [-7.77, -7.76, 35.72], [-4.7, -7.76, 35.97], [-4.69, -7.76, 32.95], [-7.77, -7.76, 32.94], [-7.77, -7.77, 30.0], [-4.69, -7.76, 29.93], [-4.67, -7.67, 26.43], [-7.76, -7.79, 27.16]], "relaxed_positions_A": [[-4.62, -2.4, 7.47], [-6.15, -3.22, 7.23], [-6.15, -4.35, 8.7], [-4.62, -1.06, 8.74], [-4.62, -2.18, 10.31], [-6.15, -3.27, 10.28], [-6.15, -4.35, 11.82], [-4.62, -1.08, 11.83], [-4.61, -2.18, 13.36], [-6.15, -3.26, 13.36], [-6.15, -4.35, 14.9], [-4.61, -1.09, 14.9], [-4.61, -2.18, 16.44], [-6.15, -3.26, 16.44], [-6.15, -4.35, 17.98], [-4.61, -1.09, 17.98], [-4.62, -2.18, 19.51], [-6.15, -3.27, 19.52], [-6.15, -4.35, 21.06], [-4.61, -1.1, 21.05], [-4.63, -2.2, 22.6], [-6.15, -3.27, 22.6], [-6.11, -4.37, 24.15], [-4.61, -1.13, 24.11], [-1.54, -2.4, 7.47], [-3.08, -3.22, 7.23], [-3.08, -4.35, 8.7], [-1.54, -1.06, 8.74], [-1.54, -2.18, 10.31], [-3.08, -3.27, 10.28], [-3.08, -4.35, 11.82], [-1.54, -1.08, 11.83], [-1.54, -2.18, 13.36], [-3.08, -3.26, 13.36], [-3.08, -4.35, 14.9], [-1.54, -1.09, 14.9], [-1.54, -2.18, 16.44], [-3.08, -3.26, 16.44], [-3.08, -4.35, 17.98], [-1.54, -1.09, 17.98], [-1.54, -2.18, 19.52], [-3.08, -3.26, 19.52], [-3.08, -4.36, 21.03], [-1.54, -1.1, 21.07], [-1.53, -2.19, 22.65], [-3.08, -3.27, 22.6], [-3.11, -4.6, 23.89], [-1.53, -1.01, 24.08], [-4.62, -6.75, 7.47], [-6.15, -7.57, 7.23], [-6.15, -8.7, 8.7], [-4.62, -5.41, 8.74], [-4.62, -6.53, 10.31], [-6.15, -7.62, 10.28], [-6.15, -8.7, 11.82], [-4.62, -5.43, 11.83], [-4.61, -6.53, 13.36], [-6.15, -7.61, 13.36], [-3.08, 0.0, 14.9], [-4.61, -5.44, 14.9], [-4.61, -6.53, 16.44], [-6.15, -7.61, 16.44], [-3.08, 0.0, 17.98], [-4.61, -5.44, 17.98], [-4.61, -6.53, 19.51], [-6.15, -7.61, 19.52], [-3.08, -0.01, 21.05], [-4.62, -5.45, 21.05], [-4.61, -6.53, 22.61], [-6.17, -7.58, 22.6], [-3.09, -0.15, 23.97], [-4.63, -5.51, 24.18], [-7.69, -6.75, 7.47], [-3.08, -7.57, 7.23], [-3.08, -8.7, 8.7], [-7.69, -5.41, 8.74], [-7.69, -6.53, 10.31], [-3.08, -7.62, 10.28], [-3.08, -8.7, 11.82], [-7.69, -5.43, 11.83], [-7.69, -6.53, 13.36], [-3.08, -7.61, 13.36], [-6.15, 0.0, 14.9], [-7.69, -5.44, 14.9], [-7.69, -6.53, 16.44], [-3.08, -7.61, 16.44], [-6.15, 0.0, 17.98], [-7.69, -5.44, 17.98], [-7.69, -6.53, 19.52], [-3.08, -7.62, 19.52], [-6.15, -0.01, 21.05], [-7.69, -5.44, 21.06], [-7.69, -6.48, 22.65], [-3.05, -7.58, 22.58], [-6.13, -0.12, 23.97], [-7.68, -5.39, 24.22], [-1.6, -1.78, 35.68], [-4.68, -1.78, 35.92], [-4.67, -1.78, 32.91], [-1.6, -1.78, 32.89], [-1.62, -1.77, 30.0], [-4.69, -1.78, 29.9], [-4.86, -1.81, 26.47], [-1.68, -1.77, 27.22], [-4.68, -4.68, 35.68], [-7.75, -4.68, 35.92], [-7.75, -4.68, 32.91], [-4.68, -4.68, 32.89], [-4.66, -4.68, 30.02], [-7.73, -4.69, 29.89], [-7.66, -4.67, 26.73], [-4.58, -4.66, 27.25], [-7.75, -7.58, 35.68], [-4.68, -7.58, 35.92], [-4.67, -7.58, 32.91], [-7.75, -7.58, 32.89], [-7.75, -7.59, 29.96], [-4.67, -7.57, 29.88], [-4.63, -7.47, 26.26], [-7.75, -7.6, 27.11]], "largest_force_eV_per_A": 0.126}, "notes_on_the_results": {"known_limit": "Against measurements of liquid metals on crystals with a gap, this method's works of separation did worse than predicting no change. They are those of ideal, clean faces, and can be many times the measured ones, above all on diamond, SiC and nitrides. Our DFT code often warns that a k-mesh, which is shifted off Γ, lacks the crystal's symmetry. For 107 bulk crystals with that warning, the HSE06 gaps were within 0.1 eV of VASP's. Its effect on the slabs is untested. ", "warnings": ["Alone, the slab of SiC has states deep in its gap, as a face that isn't fully reconstructed does. Its bare levels, the dipole and the work may therefore be far from a real surface's, and so may the line-up where the crystals hardly bond."]}, "run_times": ["structure search with the learned potential PET-MAD and D3 (120 atoms): 369 s on 16 vCPUs (AMD EPYC).", "r²SCAN+rVV10 potentials and edges of a bulk crystal in our DFT code (2 atoms): 6 s on 16 vCPUs (Intel Xeon).", "HSE06 band edges of a bulk crystal in our DFT code (2 atoms): 8 s on 16 vCPUs (Intel Xeon).", "r²SCAN+rVV10 relaxation of a slab in our DFT code, 3 runs (24 to 120 atoms): 45 to 506 s each on 16 vCPUs (Intel Xeon).", "r²SCAN+rVV10 single point of a slab in our DFT code, 3 runs (24 to 120 atoms): 26 to 166 s each on 16 vCPUs (AMD EPYC, Intel Xeon)."]}